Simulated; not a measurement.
{"material": "R-3m SnSb₂Te₄(0001) on P-3m1 TiS₂(0001)", "family": "junctions of semiconductors and insulators", "design": {"substrate": "TiS2", "film": "SnSb2Te4", "fit": 1}, "method": "One abrupt interface between two stoichiometric slabs in vacuum, at 0 K, with the film strained to the substrate. Indices are on the axes of each space group's standard setting. Each crystal was relaxed beforehand in r²SCAN+rVV10 in VASP. The learned potential PET-MAD ranked its faces and endings, and with D3 chose the arrangement, and but for magnetic metals and some other magnets set the film's thinning and inner displacements and each slab's far face, which DFT holds as they are. r²SCAN+rVV10 in our DFT code (PAW, 480 eV, dipole correction) relaxed up to 6 Å on each side of the interface, and the same atoms of each slab alone, for up to three pairs of endings. The values are those of the pair with the highest work of separation less the cost of its two cuts, which is the potential's less what the bare slabs gain in DFT. Band edges are those of the unstrained bulk crystals in HSE06, plus any spin–orbit shift from r²SCAN in VASP, lined up by the atoms' potentials in each slab's middle, and followed to the interface along any field there.", "check_against_measurements": {"summary": "The valence offsets were compared with published measurements on 103 pairs, whatever face was measured, and the conduction offsets on 40, many of them derived from measured gaps. They were 0.91 and 0.93 eV off (root mean square). Half of the valence offsets were within 0.38 eV, but 19 missed by over 1 eV, and the worst by 3.9 eV. Sorted afterwards, those with a face that is said to be made neutral by a partly filled plane, or with a warning of a field, did no better than predicting no change, and those with a gap of over 6 eV were about 1.2 eV off. The work and the dipole are unchecked. About a fifth of the library was added after this comparison: most of its magnets, ordered alloys and semimetals, every crystal of over 24 atoms, and those with Pr, Nd or a noble gas.", "properties": {"valence offset": {"bar": "missed, with a mean error in a change of 0.92 eV, against a bar of 0.35 and 1.76 for predicting no change", "least_change_taken_as_resolved": "0.95 eV"}, "conduction offset": {"bar": "missed, with a mean error in a change of 0.70 eV, against a bar of 0.35 and 1.42 for predicting no change", "least_change_taken_as_resolved": "0.95 eV"}}}, "known_limit": "Our DFT code often warns that a k-mesh, which is shifted off Γ, lacks the crystal's symmetry. For 107 bulk crystals with that warning, the HSE06 gaps were within 0.1 eV of VASP's. Its effect on the slabs is untested.", "warnings": ["Spin–orbit coupling may close or invert SnSb₂Te₄'s gap, which these edges don't allow for, so they may be out by a few tenths of an eV.", "Nothing tests how far the two crystals would react in time, or whether this interface could be grown. Other faces, endings or oxygen contents can give very different values."], "caution": "Some of these results are doubtful; see the notes after them.", "substrate": {"formula": "TiS2", "space_group": "P-3m1", "lattice_lengths_A": [3.412, 3.412, 5.724], "face": "(0001)", "cells_in_the_ending": 1, "outer_planes_before_relaxing": "S, Ti at 1.4 Å, S at 2.8 Å", "on_the_relaxed_bare_face": "each element's outermost atom lies at a depth of 0.0 Å for S and 1.4 Å for Ti", "hse06_gap_eV": 0.61, "r2scan_rvv10_gap_without_spin_orbit_coupling_eV": 0.12, "spin_orbit_coupling_included": false, "bare_ionisation_energy_eV": 6.28, "bare_electron_affinity_eV": 5.67}, "film": {"formula": "SnSb2Te4", "space_group": "R-3m", "lattice_lengths_A": [4.333, 4.333, 42.31], "face": "(0001)", "cells_in_the_ending": 1, "outer_planes_before_relaxing": "Te, Sb at 1.7 Å", "on_the_relaxed_bare_face": "each element's outermost atom lies at a depth of 0.0 Å for Te, 1.6 Å for Sb and 5.3 Å for Sn", "note": "The lattice lengths are the unstrained crystal's, and the bare levels the strained film's.", "hse06_gap_eV": 0.22, "r2scan_rvv10_gap_without_spin_orbit_coupling_eV": 0.43, "spin_orbit_coupling_included": true, "bare_ionisation_energy_eV": 5.0, "bare_electron_affinity_eV": 4.78}, "fit": "4 cells of SnSb₂Te₄(0001) on 7 of TiS₂(0001), with [2-1-10] along [5-4-10], in 70.6 Å² and 140 atoms; the film is strained by +4.2% and +4.2% in the plane and −5.8% along its normal", "values": {"valence_offset_eV": 0.44, "conduction_offset_eV": 0.04, "work_of_separation_J_per_m2": 0.28, "shortest_distance_across_A": 3.4, "interface_dipole_eV": -0.85, "alignment": "between types I and II, as the two conduction edges are nearly level"}, "standard_errors": {"valence_offset_eV": 0.2, "conduction_offset_eV": 0.2, "interface_dipole_eV": 0.2}, "definitions": {"valence_offset_eV": "The film's valence edge less the substrate's.", "conduction_offset_eV": "The film's conduction edge less the substrate's.", "work_of_separation_J_per_m2": "The energy to part the interface into two relaxed slabs, with the film still strained.", "shortest_distance_across_A": "The shortest distance between an atom of the substrate and one of the film.", "interface_dipole_eV": "How far joining raises the film's levels against the substrate's, from where a common vacuum level puts them.", "standard_errors": "Rough allowances for tied endings, a field in a slab, charge in r²SCAN's bands or a semimetal's gap on the k-mesh. They aren't statistical, and leave out the method's own error."}, "search": ["the learned potential PET-MAD, with D3's dispersion, relaxed 32 placings, and has a work of separation of 0.34 J/m² for this one", "TiS₂ ends, before relaxing and in one cell of its face, in S, Ti at 1.4 Å, S at 2.8 Å", "SnSb₂Te₄ ends, before relaxing and in one cell of its face, in Te, Sb at 1.7 Å"], "other_endings": [], "bonding": "shortest distance across 3.40 Å (Te–S, the film's atom first); contacts within 1.17 times their covalent radii and 0.7 Å of both atoms' shortest: none", "structure": {"cell_A": [[-1.706, 8.865, 0.0], [-6.824, -5.91, 0.0], [0.0, 0.0, 60.48]], "symbols": "S Ti S S Ti S S Ti S S Ti S S Ti S S Ti S S Ti S S Ti S S Ti S S Ti S S Ti S S Ti S S Ti S S Ti S S Ti S S Ti S S Ti S S Ti S S Ti S S Ti S S Ti S S Ti S S Ti S S Ti S S Ti S S Ti S S Ti S S Ti S Te Sb Te Sn Te Sb Te Te Sb Te Sn Te Sb Te Te Sb Te Sn Te Sb Te Te Sb Te Sn Te Sb Te Te Sb Te Sn Te Sb Te Te Sb Te Sn Te Sb Te Te Sb Te Sn Te Sb Te Te Sb Te Sn Te Sb Te", "substrate_atoms": 84, "positions_from_the_learned_potential_A": [[-3.41, -1.98, 6.75], [-5.12, -2.97, 8.16], [-5.12, -0.99, 9.56], [-3.41, -1.97, 12.47], [-5.12, -2.96, 13.88], [-5.12, -0.98, 15.29], [-3.41, -1.97, 18.2], [-5.12, -2.96, 19.6], [-5.12, -0.98, 21.01], [-3.39, -1.95, 23.92], [-5.11, -2.94, 25.27], [-5.13, -0.98, 26.71], [-5.12, 0.98, 6.75], [-6.83, -0.01, 8.16], [-6.83, 1.97, 9.56], [-5.12, 0.98, 12.47], [-6.82, -0.0, 13.88], [-6.82, 1.97, 15.29], [-5.12, 0.98, 18.2], [-6.82, -0.0, 19.6], [-6.82, 1.97, 21.01], [-5.11, 1.0, 23.93], [-6.83, 0.02, 25.32], [-6.82, 1.98, 26.75], [-1.71, 0.98, 6.75], [-3.42, -0.01, 8.16], [-3.41, 1.97, 9.56], [-1.71, 0.98, 12.47], [-3.41, -0.0, 13.88], [-3.41, 1.97, 15.29], [-1.71, 0.98, 18.2], [-3.41, -0.0, 19.6], [-3.41, 1.97, 21.01], [-1.71, 0.99, 23.93], [-3.41, 0.02, 25.34], [-3.41, 1.98, 26.76], [-3.41, 3.93, 6.75], [-5.12, 2.94, 8.16], [-5.12, 4.92, 9.56], [-3.41, 3.94, 12.47], [-5.12, 2.96, 13.88], [-5.12, 4.93, 15.29], [-3.41, 3.94, 18.2], [-5.12, 2.96, 19.6], [-5.12, 4.93, 21.01], [-3.42, 3.95, 23.93], [-5.11, 2.97, 25.33], [-5.13, 4.95, 26.74], [-6.83, 3.93, 6.75], [-1.71, 8.85, 8.16], [-6.83, -3.94, 9.56], [-6.82, 3.94, 12.47], [0.0, 0.0, 13.88], [-6.82, -3.94, 15.29], [-6.82, 3.94, 18.2], [0.0, 0.0, 19.6], [-6.82, -3.94, 21.01], [-6.82, 3.94, 23.92], [-6.82, -5.9, 25.33], [-6.8, -3.92, 26.7], [-6.83, -1.98, 6.75], [-1.71, 2.94, 8.16], [-1.71, 4.92, 9.56], [-6.82, -1.97, 12.47], [-1.71, 2.96, 13.88], [-1.71, 4.93, 15.29], [-6.82, -1.97, 18.2], [-1.71, 2.96, 19.6], [-1.71, 4.93, 21.01], [-6.83, -1.96, 23.91], [-1.7, 2.96, 25.32], [-1.7, 4.92, 26.74], [-1.71, 6.89, 6.75], [-3.42, 5.9, 8.16], [-1.71, -0.99, 9.56], [-1.71, 6.9, 12.47], [-3.41, 5.91, 13.88], [-1.71, -0.98, 15.29], [-1.71, 6.9, 18.2], [-3.41, 5.91, 19.6], [-1.71, -0.98, 21.01], [-1.71, 6.9, 23.93], [-3.41, 5.92, 25.34], [-1.71, -0.97, 26.77], [-3.36, 1.46, 53.73], [-4.21, -1.0, 52.16], [-5.92, 0.97, 50.25], [-3.36, 1.46, 48.47], [-4.21, -1.0, 46.69], [-5.92, 0.97, 44.8], [-3.36, 1.46, 43.24], [-4.21, -1.0, 40.42], [-5.92, 0.97, 38.86], [-3.36, 1.46, 36.96], [-4.21, -1.0, 35.19], [-5.96, 0.96, 33.44], [-3.35, 1.47, 31.51], [-5.05, 3.4, 29.94], [-7.62, 2.94, 53.73], [-1.65, 6.39, 52.16], [-1.65, -0.51, 50.25], [-7.63, 2.94, 48.47], [-1.65, 6.38, 46.69], [-1.66, -0.51, 44.8], [-7.62, 2.94, 43.24], [-1.65, 6.38, 40.42], [-1.65, -0.51, 38.86], [-7.62, 2.94, 36.96], [-1.65, 6.38, 35.19], [-1.65, -0.52, 33.45], [-7.62, 2.92, 31.49], [-0.87, 1.95, 29.95], [-4.21, 5.89, 53.73], [-5.07, 3.44, 52.16], [-5.07, -3.47, 50.25], [-4.21, 5.89, 48.47], [-5.06, 3.43, 46.69], [-5.07, -3.47, 44.8], [-4.21, 5.89, 43.24], [-5.06, 3.43, 40.42], [-5.07, -3.46, 38.86], [-4.21, 5.89, 36.96], [-5.07, 3.43, 35.19], [-5.06, -3.44, 33.44], [-4.2, 5.9, 31.49], [-4.16, -1.01, 29.95], [-6.77, -1.49, 53.73], [-0.8, 1.96, 52.16], [-2.51, 3.92, 50.25], [-6.77, -1.5, 48.47], [-0.8, 1.95, 46.69], [-2.51, 3.92, 44.8], [-6.77, -1.49, 43.24], [-0.8, 1.95, 40.42], [-2.51, 3.92, 38.86], [-6.77, -1.5, 36.96], [-0.8, 1.95, 35.19], [-2.49, 3.92, 33.45], [-6.77, -1.49, 31.49], [-1.64, 6.42, 29.91]], "relaxed_positions_A": [[-3.41, -1.98, 6.75], [-5.12, -2.97, 8.16], [-5.12, -0.99, 9.56], [-3.41, -1.97, 12.47], [-5.12, -2.96, 13.88], [-5.12, -0.98, 15.29], [-3.41, -1.97, 18.2], [-5.12, -2.96, 19.6], [-5.12, -0.98, 21.01], [-3.4, -1.96, 23.92], [-5.11, -2.95, 25.3], [-5.12, -0.98, 26.71], [-5.12, 0.98, 6.75], [-6.83, -0.01, 8.16], [-6.83, 1.97, 9.56], [-5.12, 0.98, 12.47], [-6.82, 0.0, 13.88], [-6.82, 1.97, 15.29], [-5.12, 0.98, 18.2], [-6.82, 0.0, 19.6], [-6.82, 1.97, 21.01], [-5.12, 1.0, 23.92], [-6.83, 0.01, 25.31], [-6.82, 1.97, 26.75], [-1.71, 0.98, 6.75], [-3.42, -0.01, 8.16], [-3.41, 1.97, 9.56], [-1.71, 0.98, 12.47], [-3.41, 0.0, 13.88], [-3.41, 1.97, 15.29], [-1.71, 0.98, 18.2], [-3.41, 0.0, 19.6], [-3.41, 1.97, 21.01], [-1.71, 0.99, 23.92], [-3.41, 0.01, 25.32], [-3.4, 1.98, 26.75], [-3.41, 3.93, 6.75], [-5.12, 2.94, 8.16], [-5.12, 4.92, 9.56], [-3.41, 3.94, 12.47], [-5.12, 2.96, 13.88], [-5.12, 4.93, 15.29], [-3.41, 3.94, 18.2], [-5.12, 2.96, 19.6], [-5.12, 4.93, 21.01], [-3.42, 3.95, 23.93], [-5.11, 2.96, 25.33], [-5.12, 4.94, 26.73], [-6.83, 3.93, 6.75], [-1.71, 8.85, 8.16], [-6.83, -3.94, 9.56], [-6.82, 3.94, 12.47], [0.0, 0.0, 13.88], [-6.82, -3.94, 15.29], [-6.82, 3.94, 18.2], [0.0, 0.0, 19.6], [-6.82, -3.94, 21.01], [-6.82, 3.94, 23.92], [-6.82, -5.91, 25.33], [-6.81, -3.93, 26.7], [-6.83, -1.98, 6.75], [-1.71, 2.94, 8.16], [-1.71, 4.92, 9.56], [-6.82, -1.97, 12.47], [-1.71, 2.96, 13.88], [-1.71, 4.93, 15.29], [-6.82, -1.97, 18.2], [-1.71, 2.96, 19.6], [-1.71, 4.93, 21.01], [-6.83, -1.96, 23.91], [-1.7, 2.96, 25.31], [-1.7, 4.92, 26.73], [-1.71, 6.89, 6.75], [-3.42, 5.9, 8.16], [-1.71, -0.99, 9.56], [-1.71, 6.9, 12.47], [-3.41, 5.91, 13.88], [-1.71, -0.98, 15.29], [-1.71, 6.9, 18.2], [-3.41, 5.91, 19.6], [-1.71, -0.98, 21.01], [-1.71, 6.91, 23.93], [-3.41, 5.92, 25.34], [-1.7, -0.98, 26.75], [-3.36, 1.46, 53.82], [-4.21, -0.99, 52.25], [-5.92, 0.97, 50.34], [-3.36, 1.46, 48.57], [-4.21, -1.0, 46.79], [-5.92, 0.97, 44.89], [-3.36, 1.46, 43.33], [-4.21, -1.0, 40.51], [-5.92, 0.97, 38.95], [-3.36, 1.46, 37.06], [-4.21, -1.0, 35.28], [-5.95, 0.94, 33.47], [-3.34, 1.52, 31.59], [-5.06, 3.39, 29.98], [-7.62, 2.94, 53.82], [-1.65, 6.39, 52.25], [-1.65, -0.51, 50.34], [-7.62, 2.94, 48.57], [-1.65, 6.39, 46.79], [-1.66, -0.51, 44.89], [-7.62, 2.94, 43.33], [-1.65, 6.39, 40.51], [-1.65, -0.51, 38.95], [-7.62, 2.94, 37.06], [-1.65, 6.39, 35.28], [-1.65, -0.55, 33.48], [-7.61, 2.95, 31.55], [-0.86, 1.93, 29.99], [-4.21, 5.9, 53.82], [-5.07, 3.44, 52.25], [-5.07, -3.46, 50.34], [-4.21, 5.9, 48.57], [-5.06, 3.43, 46.79], [-5.07, -3.46, 44.89], [-4.21, 5.9, 43.33], [-5.06, 3.43, 40.51], [-5.07, -3.46, 38.95], [-4.21, 5.9, 37.06], [-5.07, 3.43, 35.28], [-5.07, -3.47, 33.47], [-4.21, 5.94, 31.56], [-4.19, -1.04, 29.99], [-6.77, -1.49, 53.82], [-0.8, 1.96, 52.25], [-2.51, 3.93, 50.34], [-6.77, -1.49, 48.57], [-0.8, 1.96, 46.79], [-2.51, 3.93, 44.89], [-6.77, -1.49, 43.33], [-0.8, 1.96, 40.51], [-2.51, 3.93, 38.95], [-6.77, -1.49, 37.06], [-0.8, 1.96, 35.28], [-2.5, 3.89, 33.47], [-6.75, -1.45, 31.55], [-1.65, 6.41, 29.97]], "largest_force_eV_per_A": 0.013}, "notes_on_the_results": {"warnings": ["In r²SCAN's narrower gaps the two crystals' bands overlap, so charge that passes between them may make the offsets too small."]}, "run_times": ["structure search with the learned potential PET-MAD and D3 (140 atoms): 132 s on 16 vCPUs (AMD EPYC).", "r²SCAN+rVV10 potentials and edges of a bulk crystal in our DFT code, 2 runs (3 to 7 atoms): 6 to 9 s each on 16 vCPUs (AMD EPYC, Intel Xeon).", "HSE06 band edges of a bulk crystal in our DFT code, 2 runs (3 to 7 atoms): 11 to 12 s each on 16 vCPUs (AMD EPYC, Intel Xeon).", "r²SCAN+rVV10 relaxation of a slab in our DFT code, 3 runs (56 to 140 atoms): 25 to 225 s each on 16 vCPUs (AMD EPYC, Intel Xeon).", "r²SCAN+rVV10 single point of a slab in our DFT code, 3 runs (56 to 140 atoms): 55 to 252 s each on 16 vCPUs (AMD EPYC)."]}